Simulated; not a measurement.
{"formula": "TiP2O7", "space_group": "C2/c", "property": "orbital make-up of the electronic states", "method": {"name": "r²SCAN, with Löwdin's projections of the states", "program": "our DFT code", "known_error": "In our tests on 61 crystals, our DFT code and VASP agreed within 0.05 eV on a centre and 1 point on a share nine times in ten, but another choice of orbitals often changes a share by 10 to 60% of itself, and typically moves a centre by 0.1 eV, or by 0.3 for an early metal's d and 0.7 for a metal's p."}, "notes": ["Our DFT code projects the states on free atoms' orbitals, made orthogonal by Löwdin's method, and our own script averages over energy, so counts and shares are approximate.", "A shell's centre is the mean energy of the middle 80% of its filled states, over all its element's atoms, and its marks are the means around their 10% and 90% points. Its count includes its share of the bonds, so a formally empty shell has one too.", "What a shell has below the lowest energy that is counted, as in the 2s bands of N, O and F, is left out, so its count can be short.", "Energies are from the valence-band top, and states are counted down to −12 eV. A shell may have gaps between its marks, so its centre is a mean and needn't be a level. Weight in a distant band can pull a mark far out, and the centre too.", "The shares of the highest filled and the lowest empty state are means over any states that are degenerate with them. Those within 0.3 eV can differ, since a flatter band nearby can outweigh that state.", "The rest of the states lies in shells that aren't named, such as most elements' outer s, or in no orbital, as between the atoms. Most metals' empty p shells aren't projected on, so their neighbours' counts and shares take in part of that weight.", "The remaining notes are on the crystal's structure and ground state.", "In a wide-gap oxide of Ti, V, Nb, Ta, Mo or W, the gap in r²SCAN is typically 0 to 15% below the measured edge of absorption, by our tests."], "values": {"filled_shells": {"Ti 3d": {"electrons_per_atom": 1.9, "centre_eV": -3.76, "lower_mark_eV": -6.9, "upper_mark_eV": -1.2}, "P 3p": {"electrons_per_atom": 1.1, "centre_eV": -5.3, "lower_mark_eV": -8.4, "upper_mark_eV": -2.2}, "O 2p": {"electrons_per_atom": 5.0, "centre_eV": -2.84, "lower_mark_eV": -6.6, "upper_mark_eV": -0.5}}, "shares_within_0.3_eV_of_the_valence_band_top_percent": {"O 2p": 97, "Ti 3d": 1, "the rest": 1}, "shares_within_0.3_eV_of_the_conduction_band_bottom_percent": {"Ti 3d": 83, "O 2p": 12, "P 3p": 3, "the rest": 3}, "shares_of_the_highest_filled_state_percent": {"O 2p": 97, "Ti 3d": 1, "the rest": 1}, "shares_of_the_lowest_empty_state_percent": {"Ti 3d": 85, "O 2p": 7, "P 3p": 5, "the rest": 3}}, "structure": {"cell": {"a": 6.644, "b": 7.738, "c": 9.056, "beta": 103.17}, "sites": [["Ti", "4a", 0, 0, 0], ["P", "8f", 0.1886, 0.3653, 0.2001], ["O", "4e", 0, 0.4592, 0.25], ["O", "8f", 0.1099, 0.1941, 0.1284], ["O", "8f", 0.1471, 0.1575, 0.6536], ["O", "8f", 0.2416, 0.0146, 0.9105]], "relaxed_in": "r²SCAN", "starting_structure": "a guess, made by putting other elements into another crystal's structure, and relaxing or resizing it with learned potentials"}, "ground_state": {"method": "r²SCAN", "program": "our DFT code", "energy_above_hull_meV_per_atom": 17, "magnetic_order": "none"}, "notes_on_the_results": {"notes": ["The remaining notes are on the crystal's structure and ground state.", "The crystal lies 17 meV per atom above another structure of this formula, one built by analogy with a form of TiAs₂O₇, in space group P2_1/c."]}, "run_times": {"this_property": ["Our DFT code, r²SCAN single point with density of states (20 atoms, 75 k-points, 847-point k-mesh for the density of states): 49 s on 16 vCPUs (Intel Xeon)."]}}